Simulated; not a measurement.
{"formula": "BiPt2Se3", "space_group": "P-3m1", "property": "orbital make-up of the electronic states", "method": {"name": "r²SCAN+rVV10, with Löwdin's projections of the states", "program": "our DFT code", "known_error": "In our tests on 61 crystals, our DFT code and VASP agreed within 0.05 eV on a centre and 1 point on a share nine times in ten, but another choice of orbitals often changes a share by 10 to 60% of itself, and typically moves a centre by 0.1 eV, or by 0.3 for an early metal's d and 0.7 for a metal's p."}, "notes": ["Our DFT code projects the states on free atoms' orbitals, made orthogonal by Löwdin's method, and our own script averages over energy, so counts and shares are approximate.", "A shell's centre is the mean energy of the middle 80% of its filled states, over all its element's atoms, and its marks are the means around their 10% and 90% points. Its count includes its share of the bonds, so a formally empty shell has one too.", "Energies are from the Fermi level, and states are counted down to −12 eV, or −17 for Bi 6s, Bi 6p and Se 4p. A shell may have gaps between its marks, so its centre is a mean and needn't be a level. Weight in a distant band can pull a mark far out, and the centre too.", "Densities of states are of both spins, and are converged to about 5%, except beside narrow peaks and in dips. Those at the Fermi level are averaged over about 0.1 eV, so beside a steep edge they take in its tail.", "The rest of the states lies in shells that aren't named, such as most elements' outer s, or in no orbital, as between the atoms. Most metals' empty p shells aren't projected on, so their neighbours' counts and shares take in part of that weight.", "These states are calculated without spin–orbit coupling, which would split Bi 6p, Pt 5d and Se 4p."], "structure": {"cell": {"a": 7.678, "c": 5.176}, "sites": [["Bi", "2d", "1/3", "2/3", 0.3371], ["Pt", "1a", 0, 0, 0], ["Pt", "3e", 0.5, 0, 0], ["Se", "6i", 0.172, 0.828, 0.7654]], "relaxed_in": "r²SCAN+rVV10", "starting_structure": "a guess, made by putting other elements into a known structure and scaling its cell"}, "values": {"filled_shells": {"Bi 6s": {"electrons_per_atom": 1.9, "centre_eV": -11.01, "lower_mark_eV": -12.1, "upper_mark_eV": -5.1}, "Bi 6p": {"electrons_per_atom": 2.9, "centre_eV": -3.27, "lower_mark_eV": -7.8, "upper_mark_eV": -0.2}, "Pt 5d": {"electrons_per_atom": 8.7, "centre_eV": -3.99, "lower_mark_eV": -6.1, "upper_mark_eV": -2.1}, "Se 4p": {"electrons_per_atom": 4.3, "centre_eV": -4.19, "lower_mark_eV": -6.7, "upper_mark_eV": -1.5}}, "states_at_the_fermi_level_per_eV_per_atom": 0.39, "mean_states_per_eV_per_atom_in_ranges_from_the_fermi_level": {"−1.5 to 0 eV": 0.3, "−0.3 to 0 eV": 0.53, "0 to 0.3 eV": 0.37, "0 to 1.5 eV": 0.45}, "shares_at_the_fermi_level_percent": {"Bi 6p": 38, "Se 4p": 31, "Pt 5d": 22, "Bi 6s": 1, "the rest": 9}, "states_at_the_fermi_level_per_eV_per_atom_of_its_element": {"Bi 6s": 0.025, "Bi 6p": 0.89, "Pt 5d": 0.26, "Se 4p": 0.25}}, "ground_state": {"method": "r²SCAN+rVV10", "program": "our DFT code", "energy_above_hull_meV_per_atom": 41, "magnetic_order": "none"}, "notes_on_the_results": {"notes": ["Within 1.5 eV of the Fermi level the density of states, per eV and atom and averaged over about 0.1 eV, is highest (0.64) at the upper end of that range. Unaveraged, it is under 0.002, as in a gap or a very light band, from about −1.01 to −0.81 eV."]}, "run_times": {"this_property": ["Our DFT code, r²SCAN+rVV10 single point with density of states (12 atoms, 252 k-points, 1,300-point k-mesh for the density of states): 46 s on 16 vCPUs (Intel Xeon)."]}}